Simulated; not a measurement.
{"series": "Adsorption of SiHMe3 on H-ended (100) faces", "what_changes": "the semiconductor", "about": "These values are gathered from the members' own records, and the series may have further members that aren't given here. A pair of members is compared in the methods that have both. The methods disagree on it if two put it in opposite orders, each by more than any stated margin, and it's otherwise too close to tell if one is within that margin. Signs are counted likewise. A percentage is null where the mean size is within the margin. Agreement between methods doesn't show that they're right.", "quantities": [{"quantity": "adsorption energy, in eV", "methods_and_checks": ["Plane-wave PAW DFT, with one adsorbate in a periodic slab's cell. A learned potential proposed the poses, r²SCAN+rVV10 relaxed the best, and the other functionals took its lowest structure, which they relaxed again on metals and left as it was elsewhere, so another form may be lower in them. Each value is for the lowest structure found in which the adsorbate stays whole, counted from the clean slab and the free adsorbate, and is negative for binding. A member that reacted in every start, or in effect in its lowest structure, is missing. Reactions weren't searched for and no barrier was calculated, so a member with no remark on a lower product may be only metastable too. Members can also differ in their cell, as each one's coverage shows, and unlike surfaces in their slab's thickness and in how fully they're ended."], "members": [{"member": "Si(100)-(2×1), with one H on each dimer atom", "note": "0.8 per nm²; no bond to the surface; its class is unchecked against measurements", "r²SCAN+rVV10": -0.3, "rev-vdW-DF2": -0.32, "RPBE-D3": -0.31, "HSE06-D3": -0.43, "ωB97M-V": -0.4}, {"member": "Si₀.₅Ge₀.₅(100)-(2×1), with one H on each dimer atom", "note": "0.8 per nm²; no bond to the surface; its class is unchecked against measurements", "r²SCAN+rVV10": -0.31, "rev-vdW-DF2": -0.32, "RPBE-D3": -0.33, "HSE06-D3": -0.45, "ωB97M-V": -0.41}, {"member": "Ge(100)-(2×1), with one H on each dimer atom", "note": "0.8 per nm²; no bond to the surface; its class is unchecked against measurements", "r²SCAN+rVV10": -0.3, "rev-vdW-DF2": -0.3, "RPBE-D3": -0.32, "HSE06-D3": -0.45, "ωB97M-V": -0.4}], "agreement": {"margin": 0.05, "all methods": {"on_each_member's_sign": {"agree": 3, "disagree": 0}, "on_each_pair's_order": {"agree": 0, "disagree": 0, "too_close_to_tell": 3}}, "rev-vdW-DF2 against r²SCAN+rVV10": {"on_each_member's_sign": {"agree": 3, "disagree": 0}, "on_each_pair's_order": {"agree": 0, "disagree": 0, "too_close_to_tell": 3}, "mean_difference": -0.01, "mean_absolute_difference_as_percent_of_the_mean_size": 3.3, "mean_absolute_difference_in_changes_between_members_as_percent_of_their_mean_size": null}, "RPBE-D3 against r²SCAN+rVV10": {"on_each_member's_sign": {"agree": 3, "disagree": 0}, "on_each_pair's_order": {"agree": 0, "disagree": 0, "too_close_to_tell": 3}, "mean_difference": -0.0167, "mean_absolute_difference_as_percent_of_the_mean_size": 5.5, "mean_absolute_difference_in_changes_between_members_as_percent_of_their_mean_size": null}, "HSE06-D3 against r²SCAN+rVV10": {"on_each_member's_sign": {"agree": 3, "disagree": 0}, "on_each_pair's_order": {"agree": 0, "disagree": 0, "too_close_to_tell": 3}, "mean_difference": -0.14, "mean_absolute_difference_as_percent_of_the_mean_size": 46.2, "mean_absolute_difference_in_changes_between_members_as_percent_of_their_mean_size": null}, "ωB97M-V against r²SCAN+rVV10": {"on_each_member's_sign": {"agree": 3, "disagree": 0}, "on_each_pair's_order": {"agree": 0, "disagree": 0, "too_close_to_tell": 3}, "mean_difference": -0.1, "mean_absolute_difference_as_percent_of_the_mean_size": 33.0, "mean_absolute_difference_in_changes_between_members_as_percent_of_their_mean_size": null}}}]}